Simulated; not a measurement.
{"series": "Mo at the grain boundaries of Rh (fcc)", "what_changes": "the boundary", "about": "These values are gathered from the members' own records, and the series may have further members that aren't given here. A pair of members is compared in the methods that have both. The methods disagree on it if two put it in opposite orders, each by more than any stated margin, and it's otherwise too close to tell if one is within that margin. Signs are counted likewise. A percentage is null where the mean size is within the margin. Agreement between methods doesn't show that they're right.", "quantities": [{"quantity": "segregation energy, in eV: the guest's lowest form at the boundary less its lowest in the bulk, so negative where it's bound", "methods_and_checks": ["r²SCAN relaxations, from a learned potential's search, with the other methods as single points on those structures, scaled to their own lattices. They're at 0 K, with one guest in a small periodic cell. In our tests on 14 cases in metals, twice the area moved the lowest segregation energy by 0.04 eV on average (6% of the mean size, and at most 0.20 eV), and the change in the work of separation by 0.05 eV on average (5% of the mean size, and at most 0.39 eV). Harder searches on other potentials found a form over 0.05 eV lower, in the bulk or at the boundary, in none of 40 random cases, and on the faces in 1 of 40. This sort missed its lab check, of segregation energies in metals. Differences between guests' enthalpies in one metal were off by 0.43 eV, or 139% of their measured size. The median of three of our higher-energy boundaries stood for a polycrystal. Ours is the lowest site's energy at 0 K, while a measurement is made hot, and averages over many sites."], "members": [{"member": "Σ3 (111)[1-10] symmetric tilt boundary", "r²SCAN": -0.06, "PBEsol": -0.06, "RPBE": -0.05}, {"member": "Σ11 (113)[1-10] symmetric tilt boundary", "r²SCAN": -0.01, "PBEsol": -0.01, "RPBE": -0.01}, {"member": "Σ3 (112)[1-10] symmetric tilt boundary", "r²SCAN": -0.07, "PBEsol": -0.07, "RPBE": -0.06}, {"member": "Σ9 (221)[1-10] symmetric tilt boundary", "r²SCAN": -0.17, "PBEsol": -0.16, "RPBE": -0.15}, {"member": "Σ5 (001) twist boundary", "r²SCAN": -0.16, "PBEsol": -0.17, "RPBE": -0.15}, {"member": "Σ9 (114)[1-10] symmetric tilt boundary", "r²SCAN": -0.22, "PBEsol": -0.21, "RPBE": -0.17}, {"member": "Σ7 (321)[-111] symmetric tilt boundary", "r²SCAN": -0.02, "PBEsol": -0.02, "RPBE": -0.02}, {"member": "Σ5 (210)[001] symmetric tilt boundary", "r²SCAN": -0.07, "PBEsol": -0.05, "RPBE": -0.04}, {"member": "Σ5 (310)[001] symmetric tilt boundary", "r²SCAN": -0.21, "PBEsol": -0.2, "RPBE": -0.19}], "agreement": {"margin": 0.05, "all methods": {"on_each_member's_sign": {"agree": 5, "disagree": 0, "too_close_to_tell": 4}, "on_each_pair's_order": {"agree": 20, "disagree": 0, "too_close_to_tell": 16}}, "PBEsol against r²SCAN": {"on_each_member's_sign": {"agree": 6, "disagree": 0, "too_close_to_tell": 3}, "on_each_pair's_order": {"agree": 21, "disagree": 0, "too_close_to_tell": 15}, "mean_difference": 0.00444, "mean_absolute_difference_as_percent_of_the_mean_size": 6.1, "mean_absolute_difference_in_changes_between_members_as_percent_of_their_mean_size": 10.5}, "RPBE against r²SCAN": {"on_each_member's_sign": {"agree": 5, "disagree": 0, "too_close_to_tell": 4}, "on_each_pair's_order": {"agree": 20, "disagree": 0, "too_close_to_tell": 16}, "mean_difference": 0.0167, "mean_absolute_difference_as_percent_of_the_mean_size": 15.2, "mean_absolute_difference_in_changes_between_members_as_percent_of_their_mean_size": 18.6}}}, {"quantity": "change in the ideal work of separation, in eV for each guest, when the boundary is parted into two free faces, with the guest in its lowest form on or just under either face", "methods_and_checks": ["r²SCAN relaxations, from a learned potential's search, with the other methods as single points on those structures, scaled to their own lattices. They're at 0 K, with one guest in a small periodic cell. In our tests on 14 cases in metals, twice the area moved the lowest segregation energy by 0.04 eV on average (6% of the mean size, and at most 0.20 eV), and the change in the work of separation by 0.05 eV on average (5% of the mean size, and at most 0.39 eV). Harder searches on other potentials found a form over 0.05 eV lower, in the bulk or at the boundary, in none of 40 random cases, and on the faces in 1 of 40. This sort passed its lab check, of the sign of a guest's effect on cohesion in metals. Most of those measurements are loose, and the size of the change is unchecked."], "members": [{"member": "Σ3 (111)[1-10] symmetric tilt boundary", "note": "In r²SCAN, on the faces, the cell without the guest is magnetic, which may be an artefact.", "r²SCAN": -0.27, "PBEsol": -0.26, "RPBE": -0.27}, {"member": "Σ11 (113)[1-10] symmetric tilt boundary", "r²SCAN": -0.05, "PBEsol": -0.06, "RPBE": -0.06}, {"member": "Σ3 (112)[1-10] symmetric tilt boundary", "r²SCAN": -0.13, "PBEsol": -0.14, "RPBE": -0.13}, {"member": "Σ9 (221)[1-10] symmetric tilt boundary", "note": "In r²SCAN, on the faces, the cell without the guest is magnetic, which may be an artefact.", "r²SCAN": -0.19, "PBEsol": -0.21, "RPBE": -0.2}, {"member": "Σ5 (001) twist boundary", "r²SCAN": -0.21, "PBEsol": -0.18, "RPBE": -0.19}, {"member": "Σ9 (114)[1-10] symmetric tilt boundary", "note": "In r²SCAN, on the faces, the cell without the guest is magnetic, which may be an artefact. So its faces are metastable, and the value of a guest that disturbs them is unsure by up to about 0.5 eV.", "r²SCAN": -0.25, "PBEsol": -0.26, "RPBE": -0.27}, {"member": "Σ7 (321)[-111] symmetric tilt boundary", "note": "In r²SCAN, on the faces, the cell without the guest is magnetic, which may be an artefact.", "r²SCAN": -0.23, "PBEsol": -0.24, "RPBE": -0.23}, {"member": "Σ5 (210)[001] symmetric tilt boundary", "note": "In r²SCAN, on the faces, the cell without the guest is magnetic, which may be an artefact.", "r²SCAN": -0.15, "PBEsol": -0.17, "RPBE": -0.16}, {"member": "Σ5 (310)[001] symmetric tilt boundary", "r²SCAN": -0.11, "PBEsol": -0.12, "RPBE": -0.12}], "agreement": {"margin": 0.05, "all methods": {"on_each_member's_sign": {"agree": 8, "disagree": 0, "too_close_to_tell": 1}, "on_each_pair's_order": {"agree": 21, "disagree": 0, "too_close_to_tell": 15}}, "PBEsol against r²SCAN": {"on_each_member's_sign": {"agree": 8, "disagree": 0, "too_close_to_tell": 1}, "on_each_pair's_order": {"agree": 21, "disagree": 0, "too_close_to_tell": 15}, "mean_difference": -0.00556, "mean_absolute_difference_as_percent_of_the_mean_size": 8.2, "mean_absolute_difference_in_changes_between_members_as_percent_of_their_mean_size": 18.6}, "RPBE against r²SCAN": {"on_each_member's_sign": {"agree": 8, "disagree": 0, "too_close_to_tell": 1}, "on_each_pair's_order": {"agree": 24, "disagree": 0, "too_close_to_tell": 12}, "mean_difference": -0.00444, "mean_absolute_difference_as_percent_of_the_mean_size": 5.0, "mean_absolute_difference_in_changes_between_members_as_percent_of_their_mean_size": 14.1}}}]}